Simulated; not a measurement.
{"property": "segregation of a dopant, solute or vacancy to a planar fault", "host": "SiC", "host_structure": "4H", "fault": "triple Shockley stacking fault (5,3) on (0 0 0 1)", "guest": "interstitial Cu, at a charge of +1", "series": ["Interstitials at the triple Shockley stacking fault (5,3) on (0 0 0 1) in 4H-SiC"], "definition": "A segregation energy is that of the cell with the guest at a site, less that with it at the reference, 12.3 Å from the fault's middle. A negative one means that the fault binds the guest. The fault's numbers are Zhdanov's, counted towards the Si face. The cell has a uniform background of opposite charge, and no free carriers. The record is for this charge alone, which needn't be the stable one. The fault is polar: in r²SCAN an electron's potential energy steps by −0.251 eV across it, as the height rises towards the cation face. So a positive guest lies 0.251 eV higher anywhere above the fault, until free carriers screen the step. Its energies are shifted to count from the crystal on the other side, with the repeated cell's own field taken out. Every method takes r²SCAN's step, so they agree more than they otherwise would. ", "method": "r²SCAN in VASP 6.6.1, with plane waves and PAW, in a fixed periodic cell of 288 sites, in which the faults lie 30 Å apart and the guest 10.7 Å from its images. The learned potential PET-MAD, which knows no charge, relaxed 37 starts, in the empty spheres and bonds near the fault and far from it. r²SCAN relaxed every atom from 28 starts, among them the potential's lowest forms, shaken and without symmetry. It took the PAW files C, Si and Cu, and our own optimiser moved the atoms. Any Bader charges are critic2's, on VASP's grid, and any moments are within the PAW spheres. The plane waves had a cutoff of 500 eV, with Gaussian smearing of 0.01 eV, and energies are taken to zero width. The k-mesh was 2×2×1, shifted off Γ. Each final structure was run with and without spin, unless it had closed shells and a gap of over 0.4 eV, and the lower state kept. HSE06 and PBEsol repeated the main sites as single points on r²SCAN's structures, at 500 and 500 eV. The structures were scaled by 1.001 for PBEsol, which brings the pure host to that functional's own volume. HSE06 began from r²SCAN's spin, at the one k-point (¼, ¼, ¼) and with a coarser grid for the orbitals, and its energies add r²SCAN's change from those to its own mesh and grid. There is no spin–orbit coupling, and no vibration or temperature. Neighbours are listed out to 2.30 Å, or to 1.22 times the nearest one's distance if that is more. The clean fault's and the perfect crystal's values are from smaller cells, with their own meshes and cutoffs. VASP's warning BRMIX is harmless where it comes from starting a charged cell with neutral atoms' densities.", "known_errors": "No segregation energy has been checked against a measurement. Wider or longer cells moved ten guests' energies by 0.003 eV (3%) on average, and at most by 0.019. A search with about three times the starts, and harder shakes, changed one of 32 cases drawn at random by over 0.01 eV: an interstitial H, by 0.08. None of those guests had a lone pair. Any checks and tests that are quoted were made in another program, our DFT code, on like cells. On 33 cases in semiconductors, the two programs' segregation energies differed on average by 0.005 eV (2%) in r²SCAN and 0.004 (2%) in HSE06, and at most by 0.04 of 1.5 eV.", "doubts": ["Some of these results are doubtful; see the notes after them."], "segregation_energy_on_the_lowest_site_found_near_the_fault's_middle_eV": {"r2SCAN": 0.047, "HSE06": 0.049, "PBEsol": 0.042}, "agreement": "The methods agree on the sign. They span 0.007, or 15% of their mean size.", "sites": [{"height_ang": 0.29, "segregation_energy_eV": {"r2SCAN": 0.167}, "r2SCAN": {"neighbours_ang": "4 C at 1.966, 3 Si at 2.294, 3 Si at 2.308", "bader_charge_e": 0.3, "gap_on_a_mesh_that_misses_the_band_edges_eV": 2.09}}, {"height_ang": -0.29, "segregation_energy_eV": {"r2SCAN": 1.761}, "r2SCAN": {"neighbours_ang": "1 Si at 2.076, 3 Si at 2.087, 3 C at 2.199, 3 C at 2.231", "bader_charge_e": 0.2, "gap_on_a_mesh_that_misses_the_band_edges_eV": 2.0}}, {"height_ang": -2.22, "segregation_energy_eV": {"r2SCAN": 0.112, "HSE06": 0.116, "PBEsol": 0.105}, "r2SCAN": {"neighbours_ang": "4 C at 1.967, 3 Si at 2.295, 3 Si at 2.304", "bader_charge_e": 0.3, "gap_on_a_mesh_that_misses_the_band_edges_eV": 2.09}}, {"height_ang": -2.81, "segregation_energy_eV": {"r2SCAN": 1.721}, "r2SCAN": {"neighbours_ang": "1 Si at 2.075, 3 Si at 2.086, 3 C at 2.203, 3 C at 2.229", "bader_charge_e": 0.2, "gap_on_a_mesh_that_misses_the_band_edges_eV": 2.0}}, {"height_ang": 2.86, "segregation_energy_eV": {"r2SCAN": 0.516}, "r2SCAN": {"neighbours_ang": "3 C at 1.952, 3 Si at 2.284, 3 Si at 2.305", "bader_charge_e": 0.3, "gap_on_a_mesh_that_misses_the_band_edges_eV": 2.06}}, {"height_ang": -4.73, "segregation_energy_eV": {"r2SCAN": 0.047, "HSE06": 0.049, "PBEsol": 0.042}, "r2SCAN": {"neighbours_ang": "4 C at 1.966, 3 Si at 2.297, 3 Si at 2.303", "bader_charge_e": 0.3, "gap_on_a_mesh_that_misses_the_band_edges_eV": 2.12}}, {"height_ang": 4.76, "segregation_energy_eV": {"r2SCAN": 1.826}, "r2SCAN": {"neighbours_ang": "1 Si at 2.065, 3 Si at 2.089, 3 C at 2.192, 3 C at 2.238", "bader_charge_e": 0.2, "gap_on_a_mesh_that_misses_the_band_edges_eV": 2.21}}, {"height_ang": -12.26, "role": "the reference", "stands_at_eV": 0.0, "r2SCAN": {"neighbours_ang": "3 C at 1.963, 1 C at 1.973, 4 Si at 2.299, 2 Si at 2.303", "bader_charge_e": 0.3, "gap_on_a_mesh_that_misses_the_band_edges_eV": 2.4}}, {"height_ang": 12.31, "segregation_energy_eV": {"r2SCAN": 1.862}, "r2SCAN": {"neighbours_ang": "1 Si at 2.065, 3 Si at 2.090, 3 C at 2.188, 3 C at 2.242", "bader_charge_e": 0.2, "gap_on_a_mesh_that_misses_the_band_edges_eV": 2.45}}, {"height_ang": -12.85, "segregation_energy_eV": {"r2SCAN": 1.611}, "r2SCAN": {"neighbours_ang": "1 Si at 2.064, 3 Si at 2.091, 3 C at 2.187, 3 C at 2.242", "bader_charge_e": 0.2, "gap_on_a_mesh_that_misses_the_band_edges_eV": 2.42}}, {"height_ang": 12.9, "segregation_energy_eV": {"r2SCAN": 0.251}, "r2SCAN": {"neighbours_ang": "3 C at 1.963, 1 C at 1.973, 4 Si at 2.299, 2 Si at 2.303", "bader_charge_e": 0.3, "gap_on_a_mesh_that_misses_the_band_edges_eV": 2.47}}, {"height_ang": -14.76, "segregation_energy_eV": {"r2SCAN": 0.319}, "r2SCAN": {"neighbours_ang": "3 C at 1.956, 3 Si at 2.289, 3 Si at 2.298", "bader_charge_e": 0.3, "gap_on_a_mesh_that_misses_the_band_edges_eV": 2.44}}], "clean_fault_r2SCAN": {"energy_mJ_per_m2": -3.8, "expansion_along_the_normal_ang": -0.014, "volume_for_each_site_ang3": 10.31}, "perfect_crystal_r2SCAN": {"space_group": "P6_3mc (186)", "unstrained_cell_to_which_the_indices_refer": {"a_ang": 3.076, "b_ang": 3.076, "c_ang": 10.071, "alpha": 90.0, "beta": 90.0, "gamma": 120.0}, "bulk_modulus_at_fixed_shape_and_sites_GPa": 228, "unstrained_gap_on_its_own_denser_mesh_eV": 2.61}, "structures_r2SCAN": {"about": "The atoms are those nearest the guest, in Å from it, with z along the fault's normal.", "cell_ang": [[9.228, -5.328, 0.0], [0.0, 10.655, 0.0], [-1.538, -0.888, 30.199]], "at_a_height_of_-4.73_ang": ["Cu 0.000 0.000 0.000", "C -1.602 0.925 0.667", "C 0.000 -1.850 0.667", "C 1.602 0.925 0.667", "C 0.000 0.000 -1.967", "Si -1.623 0.937 -1.328", "Si 0.000 -1.874 -1.328", "Si 1.622 0.937 -1.328", "Si -1.621 -0.936 1.342", "Si 0.000 1.872 1.341", "Si 1.621 -0.936 1.342"], "at_the_reference": ["Cu 0.000 0.000 0.000", "C -1.604 -0.926 0.649", "C 1.604 -0.926 0.649", "C 0.000 1.852 0.649", "C 0.001 0.001 -1.973", "Si 1.622 0.937 1.332", "Si -0.001 -1.873 1.331", "Si -1.622 0.936 1.331", "Si -1.619 -0.935 -1.343", "Si 1.621 -0.934 -1.342", "Si 0.001 1.871 -1.342"]}, "notes_on_the_results": {"doubts": ["The lowest is the outermost on the polar step's low side, so its energy is probably a part of that step, and would fall towards zero farther out."]}, "run_times": ["r²SCAN relaxation of the perfect crystal, in VASP (8 atoms): 614 s on 16 vCPUs (AMD EPYC).", "r²SCAN relaxation of a fault, with single points of it and of the perfect crystal, in VASP, 2 runs (24 to 48 atoms): 585 to 2,014 s each on 32 vCPUs (AMD EPYC, Intel Xeon).", "a search of a guest's sites and forms on the learned potential PET-MAD (288 atoms): 671 s on 16 vCPUs (AMD EPYC).", "r²SCAN runs of the wide cell without a guest, in VASP, 2 runs (288 atoms): 708 to 6,563 s each on 32 vCPUs (AMD EPYC, Intel Xeon).", "r²SCAN relaxation and single point of a guest at one site, in VASP, 28 runs (289 atoms): 4,326 to 11,484 s each on 32 vCPUs (AMD EPYC, Intel Xeon).", "HSE06 single points on r²SCAN's structures, in VASP, 3 runs (289 atoms): 3,008 to 6,355 s each on 32 vCPUs (AMD EPYC).", "PBEsol search for the perfect crystal's volume, in VASP (8 atoms): 41 s on 16 vCPUs (AMD EPYC).", "PBEsol single points on r²SCAN's structures, in VASP, 3 runs (289 atoms): 698 to 807 s each on 32 vCPUs (AMD EPYC, Intel Xeon)."]}